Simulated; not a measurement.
{"material": "Cmcm MgTi₂O₅(110) on Cmcm Ca₃VN₃(100)", "family": "junctions of semiconductors and insulators", "design": {"substrate": "Ca3VN3", "film": "MgTi2O5", "fit": 1}, "method": "One abrupt interface between two stoichiometric slabs in vacuum, at 0 K, with the film strained to the substrate. Indices are on the axes of each space group's standard setting. Each crystal was relaxed beforehand in r²SCAN+rVV10 in VASP. The learned potential PET-MAD ranked its faces and endings, and with D3 chose the arrangement, and but for magnetic metals and some other magnets set the film's thinning and inner displacements and each slab's far face, which DFT holds as they are. r²SCAN+rVV10 in our DFT code (PAW, 480 eV, dipole correction) relaxed up to 6 Å on each side of the interface, and the same atoms of each slab alone, for up to three pairs of endings. The values are those of the pair with the highest work of separation less the cost of its two cuts, which is the potential's less what the bare slabs gain in DFT. Band edges are those of the unstrained bulk crystals in HSE06, plus any spin–orbit shift from r²SCAN in VASP, lined up by the atoms' potentials in each slab's middle, and followed to the interface along any field there.", "check_against_measurements": {"summary": "The valence offsets were compared with published measurements on 103 pairs, whatever face was measured, and the conduction offsets on 40, many of them derived from measured gaps. They were 0.91 and 0.93 eV off (root mean square). Half of the valence offsets were within 0.38 eV, but 19 missed by over 1 eV, and the worst by 3.9 eV. Sorted afterwards, those with a face that is said to be made neutral by a partly filled plane, or with a warning of a field, did no better than predicting no change, and those with a gap of over 6 eV were about 1.2 eV off. The work and the dipole are unchecked. About a fifth of the library was added after this comparison: most of its magnets, ordered alloys and semimetals, every crystal of over 24 atoms, and those with Pr, Nd or a noble gas.", "properties": {"valence offset": {"bar": "missed, with a mean error in a change of 0.92 eV, against a bar of 0.35 and 1.76 for predicting no change", "least_change_taken_as_resolved": "0.95 eV"}, "conduction offset": {"bar": "missed, with a mean error in a change of 0.70 eV, against a bar of 0.35 and 1.42 for predicting no change", "least_change_taken_as_resolved": "0.95 eV"}}}, "known_limit": "Our DFT code often warns that a k-mesh, which is shifted off Γ, lacks the crystal's symmetry. For 107 bulk crystals with that warning, the HSE06 gaps were within 0.1 eV of VASP's. Its effect on the slabs is untested.", "warnings": ["Nothing tests how far the two crystals would react in time, or whether this interface could be grown. Other faces, endings or oxygen contents can give very different values."], "substrate": {"formula": "Ca3VN3", "space_group": "Cmcm", "lattice_lengths_A": [8.495, 10.317, 5.046], "face": "(100)", "cells_in_the_ending": 1, "outer_planes_before_relaxing": "Ca₂N₂, Ca₂V₂N₂ at 1.8 Å", "on_the_relaxed_bare_face": "each element's outermost atom lies at a depth of 0.0 Å for Ca, 0.3 Å for N and 1.8 Å for V", "hse06_gap_eV": 1.91, "r2scan_rvv10_gap_without_spin_orbit_coupling_eV": 1.05, "spin_orbit_coupling_included": false, "bare_ionisation_energy_eV": 2.72, "bare_electron_affinity_eV": 0.81}, "film": {"formula": "MgTi2O5", "space_group": "Cmcm", "lattice_lengths_A": [3.732, 9.705, 9.969], "face": "(110)", "cells_in_the_ending": 1, "outer_planes_before_relaxing": "O₂, MgTi₂O at 0.5 Å, O₂ at 0.9 Å, O₂ at 1.3 Å", "on_the_relaxed_bare_face": "each element's outermost atom lies at a depth of 0.0 Å for O, 0.4 Å for Mg and 0.7 Å for Ti", "note": "The lattice lengths are the unstrained crystal's, and the bare levels the strained film's.", "hse06_gap_eV": 4.45, "r2scan_rvv10_gap_without_spin_orbit_coupling_eV": 3.23, "spin_orbit_coupling_included": false, "bare_ionisation_energy_eV": 7.62, "bare_electron_affinity_eV": 3.17}, "fit": "1 cell of MgTi₂O₅(110) on 1 of Ca₃VN₃(100), with [1-10] along [001], in 52.1 Å² and 180 atoms; the film is strained by +3.5% and −2.9% in the plane and +0.5% along its normal", "values": {"valence_offset_eV": -3.3, "conduction_offset_eV": -0.75, "work_of_separation_J_per_m2": 1.18, "shortest_distance_across_A": 1.93, "interface_dipole_eV": 1.6, "alignment": "staggered (type II), with the lower conduction edge in MgTi₂O₅ and the higher valence edge in Ca₃VN₃"}, "standard_errors": {}, "definitions": {"valence_offset_eV": "The film's valence edge less the substrate's.", "conduction_offset_eV": "The film's conduction edge less the substrate's.", "work_of_separation_J_per_m2": "The energy to part the interface into two relaxed slabs, with the film still strained.", "shortest_distance_across_A": "The shortest distance between an atom of the substrate and one of the film.", "interface_dipole_eV": "How far joining raises the film's levels against the substrate's, from where a common vacuum level puts them."}, "search": ["the learned potential PET-MAD, with D3's dispersion, relaxed 32 placings, and has a work of separation of 1.29 J/m² for this one", "Ca₃VN₃ ends, before relaxing and in one cell of its face, in Ca₂N₂, Ca₂V₂N₂ at 1.8 Å", "MgTi₂O₅ ends, before relaxing and in one cell of its face, in O₂, MgTi₂O at 0.5 Å, O₂ at 0.9 Å, O₂ at 1.3 Å"], "other_endings": [], "bonding": "shortest distance across 1.93 Å (Ti–N, the film's atom first); contacts within 1.17 times their covalent radii and 0.7 Å of both atoms' shortest: Ti–N 1.9 per nm² at 1.93 Å, O–Ca 5.8 per nm² at 2.30–2.39 Å", "structure": {"cell_A": [[5.046, 0.0, 0.0], [0.0, 10.317, 0.0], [0.0, 0.0, 60.48]], "symbols": "Ca Ca N N Ca Ca V V N N N N Ca Ca Ca Ca N N Ca Ca V V N N N N Ca Ca Ca Ca N N Ca Ca V V N N N N Ca Ca Ca Ca N N Ca Ca V V N N N N Ca Ca Ca Ca N N Ca Ca V V N N N N Ca Ca Ca Ca N N Ca Ca V V N N N N Ca Ca O O O Mg Ti Ti O O O O Ti Ti Mg O O O O O O Mg Ti Ti O O O O Ti Ti Mg O O O O O O Mg Ti Ti O O O O Ti Ti Mg O O O O O O Mg Ti Ti O O O O Ti Ti Mg O O O O O O Mg Ti Ti O O O O Ti Ti Mg O O O O O O Mg Ti Ti O O O O Ti Ti Mg O O O", "substrate_atoms": 84, "positions_from_the_learned_potential_A": [[3.78, 1.05, 7.23], [1.25, 9.26, 7.23], [3.77, 9.15, 7.52], [1.25, 1.17, 7.51], [1.26, 6.21, 9.13], [3.78, 4.1, 9.14], [1.26, 2.07, 9.04], [3.78, 8.24, 9.04], [1.25, 3.87, 9.13], [3.77, 6.44, 9.13], [1.26, 1.3, 10.69], [3.78, 9.01, 10.69], [1.26, 9.14, 10.85], [3.78, 1.16, 10.85], [3.78, 6.37, 11.5], [1.26, 3.95, 11.5], [3.78, 3.89, 11.64], [1.25, 6.43, 11.64], [1.26, 1.12, 13.27], [3.78, 9.2, 13.27], [1.26, 7.19, 13.27], [3.78, 3.12, 13.27], [1.26, 9.01, 13.27], [3.78, 1.31, 13.27], [1.26, 6.44, 14.91], [3.78, 3.88, 14.91], [1.26, 3.97, 15.08], [3.78, 6.35, 15.08], [3.78, 1.19, 15.7], [1.26, 9.12, 15.7], [3.78, 9.03, 15.87], [1.26, 1.28, 15.87], [1.26, 6.28, 17.51], [3.78, 4.04, 17.51], [1.26, 2.03, 17.51], [3.78, 8.28, 17.51], [1.26, 3.85, 17.51], [3.78, 6.47, 17.51], [1.26, 1.28, 19.16], [3.78, 9.03, 19.16], [1.26, 9.12, 19.33], [3.78, 1.19, 19.33], [3.78, 6.35, 19.95], [1.26, 3.97, 19.95], [3.78, 3.88, 20.12], [1.26, 6.44, 20.12], [1.26, 1.12, 21.76], [3.78, 9.2, 21.76], [1.26, 7.19, 21.76], [3.78, 3.12, 21.76], [1.26, 9.01, 21.76], [3.78, 1.31, 21.76], [1.26, 6.44, 23.41], [3.78, 3.88, 23.41], [1.26, 3.97, 23.58], [3.78, 6.35, 23.58], [3.78, 1.19, 24.19], [1.26, 9.12, 24.19], [3.78, 9.03, 24.37], [1.26, 1.28, 24.37], [1.26, 6.28, 26.01], [3.78, 4.04, 26.01], [1.26, 2.03, 26.01], [3.78, 8.28, 26.01], [1.26, 3.85, 26.01], [3.78, 6.47, 26.01], [1.26, 1.27, 27.63], [3.78, 9.03, 27.64], [1.26, 9.13, 27.84], [3.79, 1.16, 27.76], [3.78, 6.32, 28.58], [1.26, 3.99, 28.35], [3.77, 3.86, 28.37], [1.25, 6.48, 28.86], [1.27, 1.17, 30.2], [3.78, 9.37, 30.31], [1.24, 7.4, 30.41], [3.81, 3.18, 30.03], [1.27, 9.15, 30.22], [3.81, 1.37, 30.12], [1.15, 6.68, 32.11], [3.93, 4.36, 31.3], [1.33, 4.44, 31.71], [3.77, 6.43, 32.32], [3.94, 2.72, 53.25], [3.94, 6.76, 53.25], [4.74, 9.9, 52.99], [4.87, 4.74, 52.83], [0.21, 8.06, 52.6], [0.21, 1.43, 52.6], [1.17, 3.31, 52.56], [1.17, 6.17, 52.56], [1.93, 1.04, 52.08], [1.93, 8.44, 52.08], [2.72, 6.63, 51.83], [2.72, 2.85, 51.84], [3.14, 9.9, 51.51], [3.43, 4.74, 51.46], [4.32, 1.45, 51.06], [4.32, 8.03, 51.06], [2.48, 2.78, 49.82], [2.49, 6.7, 49.82], [3.31, 9.9, 49.47], [3.52, 4.74, 49.44], [4.05, 8.02, 49.15], [4.05, 1.46, 49.15], [4.82, 3.3, 48.88], [4.82, 6.18, 48.88], [0.6, 1.02, 48.49], [0.6, 8.46, 48.49], [1.38, 6.62, 48.23], [1.38, 2.86, 48.24], [1.9, 9.9, 48.03], [2.1, 4.74, 47.95], [2.96, 1.52, 47.62], [2.96, 7.96, 47.62], [1.18, 2.8, 46.31], [1.18, 6.68, 46.31], [2.03, 9.9, 45.98], [2.24, 4.74, 45.91], [2.76, 8.02, 45.7], [2.76, 1.46, 45.7], [3.51, 3.29, 45.39], [3.51, 6.19, 45.39], [4.37, 1.03, 45.05], [4.37, 8.45, 45.05], [0.08, 6.62, 44.73], [0.08, 2.86, 44.74], [0.6, 9.9, 44.53], [0.8, 4.74, 44.45], [1.66, 1.52, 44.12], [1.66, 7.96, 44.12], [4.92, 2.8, 42.82], [4.93, 6.68, 42.81], [0.73, 9.9, 42.48], [0.94, 4.74, 42.41], [1.46, 8.02, 42.2], [1.46, 1.46, 42.2], [2.21, 3.29, 41.89], [2.21, 6.19, 41.89], [3.07, 1.03, 41.55], [3.07, 8.45, 41.55], [3.83, 6.62, 41.23], [3.83, 2.86, 41.24], [4.34, 9.9, 41.03], [4.55, 4.74, 40.95], [0.36, 1.52, 40.62], [0.36, 7.96, 40.62], [3.62, 2.8, 39.32], [3.63, 6.68, 39.31], [4.48, 9.9, 38.98], [4.69, 4.74, 38.91], [0.17, 8.01, 38.72], [0.15, 1.44, 38.71], [0.92, 3.31, 38.44], [0.93, 6.17, 38.36], [1.77, 1.03, 38.09], [1.76, 8.45, 38.02], [2.55, 6.61, 37.72], [2.53, 2.86, 37.84], [3.04, 9.91, 37.57], [3.27, 4.76, 37.43], [4.11, 1.52, 37.12], [4.1, 7.91, 37.11], [2.24, 2.79, 35.94], [2.35, 6.64, 35.7], [3.15, 9.89, 35.56], [3.39, 4.79, 35.37], [3.82, 8.09, 35.2], [3.85, 1.49, 35.16], [4.61, 3.28, 34.93], [4.59, 6.21, 34.5], [0.31, 0.99, 34.37], [0.45, 8.51, 34.55], [1.23, 6.84, 34.09], [1.3, 2.81, 34.45], [1.75, 9.95, 34.14], [1.9, 4.52, 33.89], [2.6, 1.53, 33.72], [2.8, 8.18, 33.62]], "relaxed_positions_A": [[3.78, 1.05, 7.23], [1.25, 9.26, 7.23], [3.77, 9.15, 7.52], [1.25, 1.17, 7.51], [1.26, 6.21, 9.13], [3.78, 4.1, 9.14], [1.26, 2.07, 9.04], [3.78, 8.24, 9.04], [1.25, 3.87, 9.13], [3.77, 6.44, 9.13], [1.26, 1.3, 10.69], [3.78, 9.01, 10.69], [1.26, 9.14, 10.85], [3.78, 1.16, 10.85], [3.78, 6.37, 11.5], [1.26, 3.95, 11.5], [3.78, 3.89, 11.64], [1.25, 6.43, 11.64], [1.26, 1.12, 13.27], [3.78, 9.2, 13.27], [1.26, 7.19, 13.27], [3.78, 3.12, 13.27], [1.26, 9.01, 13.27], [3.78, 1.31, 13.27], [1.26, 6.44, 14.91], [3.78, 3.88, 14.91], [1.26, 3.97, 15.08], [3.78, 6.35, 15.08], [3.78, 1.19, 15.7], [1.26, 9.12, 15.7], [3.78, 9.03, 15.87], [1.26, 1.28, 15.87], [1.26, 6.28, 17.51], [3.78, 4.04, 17.51], [1.26, 2.03, 17.51], [3.78, 8.28, 17.51], [1.26, 3.85, 17.51], [3.78, 6.47, 17.51], [1.26, 1.28, 19.16], [3.78, 9.03, 19.16], [1.26, 9.12, 19.33], [3.78, 1.19, 19.33], [3.78, 6.35, 19.95], [1.26, 3.97, 19.95], [3.78, 3.88, 20.12], [1.26, 6.44, 20.12], [1.26, 1.12, 21.76], [3.78, 9.2, 21.76], [1.26, 7.19, 21.76], [3.78, 3.12, 21.76], [1.26, 9.01, 21.76], [3.78, 1.31, 21.76], [1.26, 6.44, 23.41], [3.78, 3.88, 23.41], [1.26, 3.97, 23.58], [3.78, 6.35, 23.58], [3.78, 1.19, 24.19], [1.26, 9.12, 24.19], [3.78, 9.03, 24.37], [1.26, 1.28, 24.37], [1.26, 6.28, 26.01], [3.78, 4.04, 26.01], [1.26, 2.03, 26.01], [3.78, 8.28, 26.01], [1.26, 3.85, 26.01], [3.78, 6.47, 26.01], [1.27, 1.28, 27.64], [3.79, 9.03, 27.66], [1.26, 9.15, 27.84], [3.79, 1.2, 27.76], [3.78, 6.33, 28.59], [1.26, 3.95, 28.37], [3.78, 3.86, 28.4], [1.26, 6.5, 28.91], [1.28, 1.18, 30.21], [3.79, 9.37, 30.25], [1.24, 7.41, 30.45], [3.8, 3.19, 30.06], [1.28, 9.15, 30.23], [3.82, 1.37, 30.13], [1.15, 6.68, 32.17], [3.93, 4.36, 31.37], [1.32, 4.43, 31.7], [3.76, 6.41, 32.34], [3.93, 2.72, 53.28], [3.93, 6.76, 53.28], [4.73, 9.9, 53.02], [4.86, 4.74, 52.86], [0.2, 8.06, 52.62], [0.2, 1.43, 52.62], [1.16, 3.31, 52.59], [1.16, 6.17, 52.58], [1.92, 1.04, 52.1], [1.92, 8.44, 52.1], [2.72, 6.64, 51.86], [2.72, 2.85, 51.86], [3.13, 9.9, 51.54], [3.42, 4.74, 51.49], [4.32, 1.45, 51.09], [4.32, 8.04, 51.09], [2.48, 2.78, 49.85], [2.48, 6.7, 49.85], [3.3, 9.9, 49.49], [3.51, 4.74, 49.46], [4.04, 8.02, 49.17], [4.04, 1.46, 49.17], [4.81, 3.3, 48.91], [4.81, 6.18, 48.9], [0.6, 1.02, 48.52], [0.6, 8.46, 48.52], [1.37, 6.62, 48.26], [1.37, 2.86, 48.26], [1.89, 9.9, 48.05], [2.1, 4.74, 47.98], [2.95, 1.52, 47.65], [2.95, 7.96, 47.65], [1.17, 2.8, 46.34], [1.17, 6.68, 46.34], [2.03, 9.9, 46.01], [2.23, 4.74, 45.94], [2.75, 8.03, 45.73], [2.75, 1.46, 45.73], [3.5, 3.29, 45.42], [3.51, 6.19, 45.41], [4.37, 1.03, 45.08], [4.36, 8.45, 45.08], [0.07, 6.62, 44.76], [0.07, 2.86, 44.76], [0.59, 9.9, 44.55], [0.8, 4.74, 44.48], [1.65, 1.52, 44.15], [1.65, 7.96, 44.15], [4.92, 2.8, 42.84], [4.92, 6.68, 42.84], [0.73, 9.9, 42.51], [0.93, 4.74, 42.44], [1.45, 8.03, 42.23], [1.45, 1.46, 42.23], [2.2, 3.29, 41.92], [2.21, 6.19, 41.91], [3.07, 1.03, 41.58], [3.06, 8.45, 41.58], [3.82, 6.62, 41.26], [3.82, 2.86, 41.26], [4.34, 9.9, 41.05], [4.54, 4.74, 40.98], [0.35, 1.52, 40.65], [0.35, 7.96, 40.65], [3.62, 2.8, 39.34], [3.62, 6.68, 39.34], [4.47, 9.9, 39.01], [4.68, 4.74, 38.94], [0.16, 8.01, 38.72], [0.13, 1.43, 38.71], [0.92, 3.31, 38.47], [0.93, 6.18, 38.38], [1.76, 1.02, 38.1], [1.75, 8.46, 38.05], [2.54, 6.61, 37.72], [2.51, 2.87, 37.85], [3.04, 9.91, 37.58], [3.26, 4.75, 37.46], [4.11, 1.52, 37.15], [4.09, 7.94, 37.14], [2.24, 2.8, 35.96], [2.34, 6.64, 35.75], [3.15, 9.91, 35.57], [3.39, 4.79, 35.39], [3.83, 8.08, 35.2], [3.84, 1.48, 35.15], [4.62, 3.27, 34.99], [4.57, 6.23, 34.54], [0.31, 0.99, 34.35], [0.44, 8.51, 34.58], [1.22, 6.82, 34.1], [1.29, 2.82, 34.46], [1.75, 9.95, 34.13], [1.88, 4.53, 33.93], [2.61, 1.55, 33.73], [2.81, 8.17, 33.65]], "largest_force_eV_per_A": 0.026}, "run_times": ["structure search with the learned potential PET-MAD and D3 (180 atoms): 445 s on 16 vCPUs (AMD EPYC).", "r²SCAN+rVV10 potentials and edges of a bulk crystal in our DFT code, 2 runs (14 to 16 atoms): 5 to 15 s each on 16 vCPUs (AMD EPYC, Intel Xeon).", "HSE06 band edges of a bulk crystal in our DFT code, 2 runs (14 to 16 atoms): 10 to 21 s each on 16 vCPUs (AMD EPYC, Intel Xeon).", "r²SCAN+rVV10 relaxation of a slab in our DFT code, 3 runs (84 to 180 atoms): 133 to 629 s each on 16 vCPUs (AMD EPYC, Intel Xeon).", "r²SCAN+rVV10 single point of a slab in our DFT code, 3 runs (84 to 180 atoms): 29 to 261 s each on 16 vCPUs (AMD EPYC, Intel Xeon)."]}